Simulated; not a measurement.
{"property": "nucleation of a metal on a surface: a small cluster, flat against heaped", "metal": "Ir", "atoms": 3, "substrate": "α-cristobalite SiO₂(101) with 4.9 Si–CH₃ per nm²", "series": ["Ir clusters on α-cristobalite SiO₂(101) with 4.9 Si–CH₃ per nm², by the number of atoms", "Clusters of 3 atoms on α-cristobalite SiO₂(101) with 4.9 Si–CH₃ per nm², by the metal", "Clusters of 3 Ir atoms, by the substrate"], "slab": "The slab was cut from the bulk crystal, with two sheets of tetrahedra. Its lowest layers are held at the bulk's places, and their cut bonds are capped with H. Its top was annealed with the learned potential PET-MAD-S 1.6, and r²SCAN+rVV10 then chose among several forms. Its cell has 128 atoms.", "method": "Plane-wave PAW DFT, with a dipole correction, a 2×2 k-mesh and 0.03 eV of Gaussian smearing, from which the energies are extrapolated to none. r²SCAN+rVV10 (cutoff 570 eV) chose the structures. PBEsol (510 eV) and rev-vdW-DF2 (510 eV) relaxed those again wherever they give a value, with no wider search. All are on r²SCAN+rVV10's lattice. In the DFT code each final energy had a search for lower electronic states with collinear spins, which doesn't try every magnetic order. There is no spin–orbit, zero-point or thermal term, and no vibrations were calculated. The free atom is in each method's lowest state, which needn't be the real atom's.", "search": "The learned potentials PET-MAD-S v1.6.0 and PET-OMat-S v1.0.0 (with D3) and a third one relaxed 370 random, grown and altered starts, and any that split or came within 4.3 Å of its periodic image was dropped. r²SCAN+rVV10 at 450 eV on a 1×1 k-mesh shifted off Γ began to relax 21 of their low structures, and went on with 7, of which 3 had the full settings. A potential also chose some of the relaxations' steps, but every structure here ends on DFT's own forces (at most 0.06 eV/Å, or 0.08 in the other relaxed methods).", "definitions": "A cluster is heaped if an atom sits on top of others, or stands over 1.2 Å above one and clearly further from the slab, so an upright one counts. Any other is called flat, and can be tilted, puckered or even three-dimensional. Either may be a saddle. One under which a bond of the slab has parted counts apart, as reacted. Reactions, alloying and defects weren't searched for. But for their difference, the energies are of the lower of flat and heaped, and a positive binding is a gain.", "known_errors": "This method missed our own marks against measurements. In r²SCAN+rVV10, dimers' binding on metals had a median error of 47% (0.09 eV; always guessing the measured median gives 34%), too strong in 6 of 14, with the right sign in 10 of 11 changes over 0.1 eV. Lone atoms' binding, nearly all on metals, had a median error of 26% (0.53 eV; always guessing the measured median gives 15%), too strong in 21 of 26, with the right sign in 48 of 62 changes over 0.1 eV. Whether the flat cluster of six is the lower gave the observed wetting in 50 of 59 pairs, and wrongly said 'wets' in 9 and 'does not wet' in 0, while guessing that metals alone are wetted gets 50. No nitride, silica or passivated face was among these. A search of twice the effort from another seed, on 25 random pairs of this sort, ended over 0.1 eV lower for 8 of 129 structures and as much higher for 1 (by at most 1.2 eV, or 11% of that one's binding against free atoms). It found 6 forms that the first hadn't, and missed 3. With a denser mesh (and a metal one layer thicker) or a wider sheet, the binding per atom of 12 clusters of four against free atoms moved by at most 0.09 eV (2%). Heaped less flat moved by at most 0.11 eV (10% of its mean size), but for one case whose new search missed the lowest heap, by 2.0 eV.", "doubts": ["Some of these results are doubtful; see the notes after them."], "energies_eV": {"heaped less flat, for the whole cluster (positive if flat is lower)": {"r²SCAN+rVV10": -0.21, "rev-vdW-DF2": -0.28}, "binding per atom, against lone adatoms": {"r²SCAN+rVV10": 2.72, "rev-vdW-DF2": 3.12}, "binding of the last atom, against a lone adatom": {"r²SCAN+rVV10": 4.17, "rev-vdW-DF2": 4.5}, "energy per atom over the bulk metal": {"r²SCAN+rVV10": 4.22, "rev-vdW-DF2": 4.13}, "binding per atom, against free atoms": {"r²SCAN+rVV10": 3.35, "rev-vdW-DF2": 3.58}}, "agreement_on_the_sign": {"heaped less flat, for the whole cluster (positive if flat is lower)": "all 2 methods agree", "binding per atom, against lone adatoms": "all 2 methods agree"}, "changes_of_form": ["In PBEsol the flat cluster reacted with the surface.", "In PBEsol the heaped cluster reacted with the surface."], "reacted_over_the_lowest_intact_in_r²SCAN+rVV10_eV": -2.09, "structures_in_r²SCAN+rVV10": {"surface_cell_ang": [[12.86, 0.0], [-2.05, 12.69]], "flat": {"shape": "planar", "raised_atoms": 0, "distances_between_neighbours_ang": [2.38, 2.39, 2.41], "each_atom's_nearest_in_the_slab_ang": ["H 1.85, C 2.41", "H 1.76, C 2.25", "H 2.00, C 2.24, Si 2.41"], "heights_over_the_clean_slab's_highest_atom_but_H_ang": [0.57, 0.65, 0.56], "largest_move_of_a_slab_atom_but_H_ang": 0.58, "bader_charge_e": -0.1, "atoms'_Hirshfeld_moments_muB": [1.1, 0.9, 0.8], "moment_of_the_cell_muB": 3.0, "highest_filled_and_lowest_empty_level_on_the_mesh_from_the_vacuum_eV": [-4.64, -3.6], "binding_within_the_cluster_lifted_off_and_frozen_eV": 8.04, "binding_of_that_frozen_cluster_to_the_slab_eV": 1.82, "distance_to_its_periodic_image_ang": 10.5, "atoms_from_its_middle_ang": ["Ir 0.57 1.27 -0.02", "Ir -1.36 -0.13 0.06", "Ir 0.80 -1.13 -0.03"], "nearest_slab_atoms_ang": ["H -2.58 1.09 0.38", "H 2.29 1.81 -0.41", "H 0.69 -3.06 0.48", "C 0.82 -3.30 -0.61", "C -3.37 0.74 -0.47", "H 1.24 3.39 -0.81", "C 2.14 2.80 -1.02", "Si 0.86 -2.13 -2.23", "H -3.92 -0.18 -0.25", "O 2.33 -1.43 -2.39", "H 1.76 -3.85 -0.71", "H -2.23 -2.88 -0.75", "Si -2.91 1.03 -2.27", "H -0.03 -3.95 -0.83", "O -0.38 -1.31 -2.89", "H -4.04 1.57 -0.21", "O -1.62 2.00 -2.34", "H 2.98 3.38 -0.64"]}, "heaped": {"shape": "planar", "raised_atoms": 1, "distances_between_neighbours_ang": [2.36, 2.38, 2.39], "each_atom's_nearest_in_the_slab_ang": ["H 1.97, H 2.03, C 2.38", "H 1.81, O 2.26, C 2.42", "H 3.04, H 3.42"], "heights_over_the_clean_slab's_highest_atom_but_H_ang": [1.09, 0.45, 2.67], "largest_move_of_a_slab_atom_but_H_ang": 0.19, "bader_charge_e": -0.04, "atoms'_Hirshfeld_moments_muB": [0.9, 0.7, 1.3], "moment_of_the_cell_muB": 3.0, "highest_filled_and_lowest_empty_level_on_the_mesh_from_the_vacuum_eV": [-4.07, -3.21], "binding_within_the_cluster_lifted_off_and_frozen_eV": 8.08, "binding_of_that_frozen_cluster_to_the_slab_eV": 1.99, "distance_to_its_periodic_image_ang": 10.9, "atoms_from_its_middle_ang": ["Ir 1.26 0.45 -0.31", "Ir -0.78 -0.62 -0.95", "Ir -0.48 0.17 1.27"], "nearest_slab_atoms_ang": ["H -2.19 -1.64 -0.47", "H 2.72 -0.47 -1.27", "H 2.16 1.17 -1.99", "O -0.95 -0.85 -3.19", "C 2.97 0.38 -1.97", "C -2.41 -2.35 -1.40", "H -1.81 -3.25 -1.24", "Si -2.31 -1.79 -3.16", "H 3.90 0.85 -1.66", "H 2.09 3.29 -1.25", "H -0.95 2.51 -1.19", "H -3.44 -2.58 -1.13"]}, "reacted": {"shape": "planar", "distances_between_neighbours_ang": [2.44, 2.47, 2.59], "each_atom's_nearest_in_the_slab_ang": ["C 2.03, Si 2.24", "H 1.54, C 2.06", "H 1.54, C 2.10, O 2.37"], "heights_over_the_clean_slab's_highest_atom_but_H_ang": [0.42, 0.7, -0.09], "slab_bonds_parted": {"C–H": 2, "C–Si": 1}, "largest_move_of_a_slab_atom_but_H_ang": 2.03, "bader_charge_e": 0.11, "atoms'_Hirshfeld_moments_muB": [0.0, 0.4, 0.5], "moment_of_the_cell_muB": 1.0, "highest_filled_and_lowest_empty_level_on_the_mesh_from_the_vacuum_eV": [-4.98, -4.28], "distance_to_its_periodic_image_ang": 10.5, "atoms_from_its_middle_ang": ["Ir 0.92 -1.04 0.07", "Ir -1.38 -0.30 0.36", "Ir 0.46 1.33 -0.43"], "nearest_slab_atoms_ang": ["H -1.19 0.43 1.70", "H 1.33 1.23 0.84", "C 2.37 -2.23 0.85", "C -2.79 1.09 -0.24", "C 1.84 2.88 -0.79", "Si 1.22 -1.67 -2.05", "O -1.00 2.17 -2.10", "H -1.86 -2.49 -0.59", "H 1.85 -3.20 0.95", "H -3.75 0.59 -0.07", "H 1.23 3.80 -0.69", "H 2.70 -1.90 1.84", "H 3.23 -2.38 0.19", "H -2.78 2.01 0.36", "H 2.64 2.93 -0.06", "H -3.48 -1.80 -0.97", "O 2.75 -1.13 -2.30", "C -2.88 -2.71 -0.94", "Si -2.49 1.43 -2.01", "O 0.12 -0.86 -2.94", "Si 2.48 2.74 -2.52", "O -2.37 0.04 -2.83"]}}, "lone_adatom": {"binding_against_the_free_atom_eV": {"r²SCAN+rVV10": 0.63, "PBEsol": 0.54, "rev-vdW-DF2": 0.46}, "in_r²SCAN+rVV10": {"each_atom's_nearest_in_the_slab_ang": ["O 2.36"], "heights_over_the_clean_slab's_highest_atom_but_H_ang": [0.51], "largest_move_of_a_slab_atom_but_H_ang": 0.15, "bader_charge_e": -0.02, "atoms'_Hirshfeld_moments_muB": [2.8], "moment_of_the_cell_muB": 3.0, "highest_filled_and_lowest_empty_level_on_the_mesh_from_the_vacuum_eV": [-4.83, -3.32]}}, "free_atom's_unpaired_electrons": {"r²SCAN+rVV10": 3.0, "PBEsol": 3.0, "rev-vdW-DF2": 3.0, "HSE06+D3(BJ)": 3.0}, "bulk_metal_cohesive_energy_eV": {"r²SCAN+rVV10": 7.58, "PBEsol": 8.38, "rev-vdW-DF2": 7.71}, "clean_slab_in_r²SCAN+rVV10": {"band_edges_from_the_vacuum_on_a_2x2_mesh_through_Gamma_eV": [-7.33, -0.64]}, "other_runs": "Those of the lone adatom, the clean slab and the other references are in this pair's record of two atoms, and each smaller cluster's in its own.", "notes_on_the_results": {"doubts": ["With 1, 2 and 3 Ir a reacted structure lies lower in r²SCAN+rVV10, so the intact ones that the energies use are only metastable."]}, "run_times": ["relaxations with a learned potential, and not DFT, 4 runs (131 atoms): 1 to 18 s each on one shared H100.", "search for a cluster's structures on the learned potential PET-MAD-S v1.6.0 (131 atoms): 665 s on 8 vCPUs (Intel Xeon).", "search for a cluster's structures on the learned potential PET-OMat-S v1.0.0 (131 atoms): 1,334 s on 8 vCPUs (AMD EPYC).", "r²SCAN+rVV10 points of a first look at a cluster, in the DFT code, 8 runs (131 atoms): 233 to 2,047 s each on 8 vCPUs (AMD EPYC 9755, Intel Xeon).", "r²SCAN+rVV10 points of a first look at a cluster (first steps chosen on PET-MAD-S v1.6.0, corrected to them), in the DFT code, 5 runs (131 atoms): 216 to 557 s each on 8 vCPUs (AMD EPYC, Intel Xeon).", "r²SCAN+rVV10 points of a first look at a cluster (first steps chosen on PET-OMat-S v1.0.0, corrected to them), in the DFT code, 8 runs (131 atoms): 198 to 550 s each on 8 vCPUs (AMD EPYC, AMD EPYC 9755, Intel Xeon).", "r²SCAN+rVV10 points that relax a cluster (first steps chosen on PET-MAD-S v1.6.0, corrected to them), in the DFT code, 3 runs (131 atoms): 293 to 2,567 s each on 8 vCPUs (AMD EPYC, AMD EPYC 9755).", "r²SCAN+rVV10 points that relax a cluster, in the DFT code, 3 runs (131 atoms): 632 to 1,062 s each on 8 vCPUs (Intel Xeon).", "r²SCAN+rVV10 points that relax a cluster (first steps chosen on PET-OMat-S v1.0.0, corrected to them), in the DFT code (131 atoms): 851 s on 8 vCPUs (Intel Xeon).", "r²SCAN+rVV10 points that relax a cluster, with the search for lower states (first steps chosen on PET-MAD-S v1.6.0, corrected to them), in the DFT code (131 atoms): 534 s on 16 vCPUs (AMD EPYC).", "r²SCAN+rVV10 points that relax a cluster, with the search for lower states, in the DFT code (131 atoms): 449 s on 16 vCPUs (Intel Xeon 6975P-C).", "r²SCAN+rVV10 points that relax a cluster, with the search for lower states (first steps chosen on PET-OMat-S v1.0.0, corrected to them), in the DFT code (131 atoms): 777 s on 16 vCPUs (Intel Xeon 6975P-C).", "PBEsol points that relax a cluster, with the search for lower states (first steps chosen on PET-MAD-S v1.6.0, corrected to them), in the DFT code (131 atoms): 987 s on 16 vCPUs (Intel Xeon).", "PBEsol points that relax a cluster, with the search for lower states, in the DFT code, 3 runs (131 atoms): 256 to 1,000 s each on 16 vCPUs (AMD EPYC, Intel Xeon, Intel Xeon 6975P-C).", "rev-vdW-DF2 points that relax a cluster, with the search for lower states (first steps chosen on PET-MAD-S v1.6.0, corrected to them), in the DFT code (131 atoms): 579 s on 16 vCPUs (AMD EPYC).", "r²SCAN+rVV10 single points of a cluster lifted off its slab, with the search for lower states, in the DFT code, 2 runs (3 atoms): 229 to 701 s each on 8 vCPUs (AMD EPYC, Intel Xeon).", "rev-vdW-DF2 points that relax a cluster, with the search for lower states, in the DFT code (131 atoms): 716 s on 16 vCPUs (Intel Xeon)."]}